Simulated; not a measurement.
{"formula": "CaPt5As", "space_group": "P4/mmm", "property": "plasma frequency and Fermi velocity", "method": {"name": "r²SCAN", "program": "The DFT code and BoltzTraP2 26.3.1", "known_error": "In our tests on 28 metals, its plasma frequencies missed the measured ones by 13% in the median and were mostly too high, most of all in the magnets Fe and FeSn, at 1.7 and 2.6 times the measured."}, "notes": ["BoltzTraP2 interpolated the bands from 405 irreducible k-points. The sums over the Fermi surface are at 300 K, without spin–orbit coupling. The plasma frequency is Drude's, unscreened. All electrons are taken to have one mean free path λ, which isn't calculated. Correlations that make electrons heavier are left out."], "values": {"plasma_frequency_eV": 4.41, "rms_fermi_velocity_1e5_m_per_s": 6.42, "resistivity_times_mean_free_path_1e-16_ohm_m2": 17.9, "lowest_plasma_frequency_eV": 3.92, "highest_plasma_frequency_eV": 4.63, "resistivity_times_mean_free_path_along_best_axis_1e-16_ohm_m2": 16.2, "resistivity_times_mean_free_path_along_worst_axis_1e-16_ohm_m2": 22.6}, "structure": {"cell": {"a": 4.021, "c": 7.266}, "sites": [["Ca", "1a", 0, 0, 0], ["Pt", "1c", 0.5, 0.5, 0], ["Pt", "4i", 0, 0.5, 0.2905], ["As", "1d", 0.5, 0.5, 0.5]], "relaxed_in": "r²SCAN", "starting_structure": "a guess, made by putting other elements into another crystal's structure, and relaxing or resizing it with learned potentials"}, "ground_state": {"method": "r²SCAN", "program": "dft", "energy_above_hull_meV_per_atom": 76, "magnetic_order": "none"}, "notes_on_the_results": {"notes": ["The plasma frequency is 4.63 eV in the ab plane and 3.92 along c, with a root mean square of 4.41. On their own k-mesh, these sums have 0.30 states per eV and atom at the Fermi level.", "The resistivity times λ is 16.2 × 10⁻¹⁶ Ω m² in the ab plane and 22.6 along c, with a harmonic mean of 17.9."]}, "run_times": {"this_property": ["r²SCAN single point with band energies, 2 runs (7 atoms, 384 k-points): 13 s (bands at 75 k-points) and 14 s (bands at 175 k-points) on 4 vCPUs (Intel Xeon).", "r²SCAN single point with band energies, 3 runs (7 atoms, 384 k-points): from 10 s (bands at 320 k-points) to 23 s (bands at 405 k-points) on 16 vCPUs (Intel Xeon), summing to 48 s.", "BoltzTraP2, band interpolation and Boltzmann transport, 3 runs (7 atoms, 5 bands): from 10 s (405 irreducible k-points) to 11 s (175 irreducible k-points) on 4 vCPUs (AMD EPYC), summing to 32 s.", "Together these used 17 vCPU-minutes."]}}